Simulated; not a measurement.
{"series": "added HX (0.8 per nm², or 1/6 for each (1×1) cell of the unreconstructed face), on bare β-Si₃N₄(10-10)", "what_changes": "the halogen X", "about": "These values are gathered from the members' own records, and the series may have further members that aren't given here. A pair of members is compared in the methods that have both. The methods disagree on it if two put it in opposite orders, each by more than any stated margin, and it's otherwise too close to tell if one is within that margin. Signs are counted likewise. A percentage is null where the mean size is within the margin. Agreement between methods doesn't show that they're right.", "quantities": [{"quantity": "the mean energy of HX(g) → HX(surface, split or whole), in eV", "methods_and_checks": ["r²SCAN+rVV10, on the lowest structures that a search on learned potentials and DFT's relaxations found. A mean or a change counts from the starting surface. RPBE, rev-vdW-DF2 and HSE06 are single points on the r²SCAN+rVV10 structures and lattice, and of those only rev-vdW-DF2 has dispersion. The cell keeps the untreated lattice, so a modified layer can be strained. Energies have no zero-point, thermal or spin–orbit terms, and none is a barrier. These values haven't been checked against measurements."], "members": [{"member": "F", "note": "Back bonds broken in the cell: 1. Added atoms that lie beneath a neighbour, other than H on N, O or a halogen: 0. Still whole: 0 of the 1 HF.", "r²SCAN+rVV10": -4.78, "RPBE": -4.13, "rev-vdW-DF2": -4.44, "HSE06": -4.63}, {"member": "Cl", "note": "Back bonds broken in the cell: 1. Added atoms that lie beneath a neighbour, other than H on N, O or a halogen: 0. Still whole: 0 of the 1 HCl.", "r²SCAN+rVV10": -4.25, "RPBE": -3.63, "rev-vdW-DF2": -3.98, "HSE06": -4.11}, {"member": "Br", "note": "Back bonds broken in the cell: 1. Added atoms that lie beneath a neighbour, other than H on N, O or a halogen: 0. Still whole: 0 of the 1 HBr.", "r²SCAN+rVV10": -4.2, "RPBE": -3.58, "rev-vdW-DF2": -3.93, "HSE06": -4.05}], "agreement": {"margin": 0.03, "all methods": {"on_each_member's_sign": {"agree": 3, "disagree": 0}, "on_each_pair's_order": {"agree": 3, "disagree": 0}}, "RPBE against r²SCAN+rVV10": {"on_each_member's_sign": {"agree": 3, "disagree": 0}, "on_each_pair's_order": {"agree": 3, "disagree": 0}, "mean_difference": 0.63, "mean_absolute_difference_as_percent_of_the_mean_size": 14.3, "mean_absolute_difference_in_changes_between_members_as_percent_of_their_mean_size": 5.2}, "rev-vdW-DF2 against r²SCAN+rVV10": {"on_each_member's_sign": {"agree": 3, "disagree": 0}, "on_each_pair's_order": {"agree": 3, "disagree": 0}, "mean_difference": 0.293, "mean_absolute_difference_as_percent_of_the_mean_size": 6.7, "mean_absolute_difference_in_changes_between_members_as_percent_of_their_mean_size": 12.1}, "HSE06 against r²SCAN+rVV10": {"on_each_member's_sign": {"agree": 3, "disagree": 0}, "on_each_pair's_order": {"agree": 3, "disagree": 0}, "mean_difference": 0.147, "mean_absolute_difference_as_percent_of_the_mean_size": 3.3, "mean_absolute_difference_in_changes_between_members_as_percent_of_their_mean_size": 1.7}}}, {"quantity": "the rise of the vacuum level over the slab's inside, in eV", "methods_and_checks": ["r²SCAN+rVV10, on the lowest structures that a search on learned potentials and DFT's relaxations found. A mean or a change counts from the starting surface. RPBE, rev-vdW-DF2 and HSE06 are single points on the r²SCAN+rVV10 structures and lattice, and of those only rev-vdW-DF2 has dispersion. The cell keeps the untreated lattice, so a modified layer can be strained. Energies have no zero-point, thermal or spin–orbit terms, and none is a barrier. These values haven't been checked against measurements. A rebuilt layer's shift of levels depends on the structure that its search ended in, which all the methods share. In 76 such layers a second search moved it by a mean 22% (0.24 eV) in r²SCAN+rVV10, and by up to 2 eV, with a change of sign. It moved 78 plain overlayers' shifts by a mean 4%, and seven of those by 0.05 to 0.5 eV."], "members": [{"member": "F", "r²SCAN+rVV10": -0.09, "RPBE": -0.08, "rev-vdW-DF2": -0.09, "HSE06": -0.09}, {"member": "Cl", "r²SCAN+rVV10": -0.15, "RPBE": -0.13, "rev-vdW-DF2": -0.15, "HSE06": -0.15}, {"member": "Br", "r²SCAN+rVV10": -0.16, "RPBE": -0.15, "rev-vdW-DF2": -0.17, "HSE06": -0.17}], "agreement": {"margin": 0.03, "all methods": {"on_each_member's_sign": {"agree": 3, "disagree": 0}, "on_each_pair's_order": {"agree": 2, "disagree": 0, "too_close_to_tell": 1}}, "RPBE against r²SCAN+rVV10": {"on_each_member's_sign": {"agree": 3, "disagree": 0}, "on_each_pair's_order": {"agree": 2, "disagree": 0, "too_close_to_tell": 1}, "mean_difference": 0.0133, "mean_absolute_difference_as_percent_of_the_mean_size": 10.0, "mean_absolute_difference_in_changes_between_members_as_percent_of_their_mean_size": 14.3}, "rev-vdW-DF2 against r²SCAN+rVV10": {"on_each_member's_sign": {"agree": 3, "disagree": 0}, "on_each_pair's_order": {"agree": 2, "disagree": 0, "too_close_to_tell": 1}, "mean_difference": -0.00333, "mean_absolute_difference_as_percent_of_the_mean_size": 2.5, "mean_absolute_difference_in_changes_between_members_as_percent_of_their_mean_size": 14.3}, "HSE06 against r²SCAN+rVV10": {"on_each_member's_sign": {"agree": 3, "disagree": 0}, "on_each_pair's_order": {"agree": 2, "disagree": 0, "too_close_to_tell": 1}, "mean_difference": -0.00333, "mean_absolute_difference_as_percent_of_the_mean_size": 2.5, "mean_absolute_difference_in_changes_between_members_as_percent_of_their_mean_size": 14.3}}}]}